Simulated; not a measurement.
{"material": "R-3m RbSmSe₂(0001) on Fm-3m SrF₂(111)", "family": "junctions of semiconductors and insulators", "design": {"substrate": "SrF2", "film": "RbSmSe2", "fit": 1}, "method": "One abrupt interface between two stoichiometric slabs in vacuum, at 0 K, with the film strained to the substrate. Indices are on the axes of each space group's standard setting. Each crystal was relaxed beforehand in r²SCAN+rVV10 in VASP. The learned potential PET-MAD ranked its faces and endings, and with D3 chose the arrangement, and but for magnetic metals and some other magnets set the film's thinning and inner displacements and each slab's far face, which DFT holds as they are. r²SCAN+rVV10 in our DFT code (PAW, 480 eV, dipole correction) relaxed up to 6 Å on each side of the interface, and the same atoms of each slab alone, for up to three pairs of endings. The values are those of the pair with the highest work of separation less the cost of its two cuts, which is the potential's less what the bare slabs gain in DFT. Band edges are those of the unstrained bulk crystals in HSE06, plus any spin–orbit shift from r²SCAN in VASP, lined up by the atoms' potentials in each slab's middle, and followed to the interface along any field there.", "check_against_measurements": {"summary": "The valence offsets were compared with published measurements on 103 pairs, whatever face was measured, and the conduction offsets on 40, many of them derived from measured gaps. They were 0.91 and 0.93 eV off (root mean square). Half of the valence offsets were within 0.38 eV, but 19 missed by over 1 eV, and the worst by 3.9 eV. Sorted afterwards, those with a face that is said to be made neutral by a partly filled plane, or with a warning of a field, did no better than predicting no change, and those with a gap of over 6 eV were about 1.2 eV off. The work and the dipole are unchecked. About a fifth of the library was added after this comparison: most of its magnets, ordered alloys and semimetals, every crystal of over 24 atoms, and those with Pr, Nd or a noble gas.", "properties": {"valence offset": {"bar": "missed, with a mean error in a change of 0.92 eV, against a bar of 0.35 and 1.76 for predicting no change", "least_change_taken_as_resolved": "0.95 eV"}, "conduction offset": {"bar": "missed, with a mean error in a change of 0.70 eV, against a bar of 0.35 and 1.42 for predicting no change", "least_change_taken_as_resolved": "0.95 eV"}}}, "known_limit": "Where our DFT code holds a lanthanide's 4f shell in the core, it uses pslibrary's PAW files with an added f projector. That projector was set by agreement with VASP, so a repeat in VASP isn't wholly independent. Our DFT code often warns that a k-mesh, which is shifted off Γ, lacks the crystal's symmetry. For 107 bulk crystals with that warning, the HSE06 gaps were within 0.1 eV of VASP's. Its effect on the slabs is untested.", "warnings": ["The 4f electrons of Sm are held in the core, as for a trivalent atom, by pslibrary's PAW files with an added f projector that was set by agreement with VASP.", "Nothing tests how far the two crystals would react in time, or whether this interface could be grown. Other faces, endings or oxygen contents can give very different values."], "caution": "Some of these results are doubtful; see the notes after them.", "substrate": {"formula": "SrF2", "space_group": "Fm-3m", "lattice_lengths_A": [5.774, 5.774, 5.774], "face": "(111)", "cells_in_the_ending": 1, "outer_planes_before_relaxing": "F, Sr at 0.8 Å, F at 1.7 Å", "on_the_relaxed_bare_face": "each element's outermost atom lies at a depth of 0.0 Å for F and 0.8 Å for Sr", "hse06_gap_eV": 9.07, "r2scan_rvv10_gap_without_spin_orbit_coupling_eV": 7.5, "spin_orbit_coupling_included": true, "bare_ionisation_energy_eV": 9.4, "bare_electron_affinity_eV": 0.33}, "film": {"formula": "RbSmSe2", "space_group": "R-3m", "lattice_lengths_A": [4.289, 4.289, 23.726], "face": "(0001)", "cells_in_the_ending": 2, "outer_planes_before_relaxing": "Rb, Se₂ at 2.4 Å", "on_the_relaxed_bare_face": "each element's outermost atom lies at a depth of 0.0 Å for Rb, 2.1 Å for Se and 3.7 Å for Sm", "note": "The lattice lengths are the unstrained crystal's, and the bare levels the strained film's.", "hse06_gap_eV": 2.51, "r2scan_rvv10_gap_without_spin_orbit_coupling_eV": 2.19, "spin_orbit_coupling_included": true, "bare_ionisation_energy_eV": 1.61, "bare_electron_affinity_eV": -0.9}, "fit": "2 cells of RbSmSe₂(0001) on 2 of SrF₂(111), with [11-20] along [10-1], in 28.9 Å² and 60 atoms; the film is strained by −4.8% and −4.8% in the plane and +3.1% along its normal", "values": {"valence_offset_eV": 7.52, "conduction_offset_eV": 0.96, "work_of_separation_J_per_m2": 0.21, "shortest_distance_across_A": 3.11, "interface_dipole_eV": -0.27, "alignment": "staggered (type II), with the lower conduction edge in SrF₂ and the higher valence edge in RbSmSe₂"}, "standard_errors": {}, "definitions": {"valence_offset_eV": "The film's valence edge less the substrate's.", "conduction_offset_eV": "The film's conduction edge less the substrate's.", "work_of_separation_J_per_m2": "The energy to part the interface into two relaxed slabs, with the film still strained.", "shortest_distance_across_A": "The shortest distance between an atom of the substrate and one of the film.", "interface_dipole_eV": "How far joining raises the film's levels against the substrate's, from where a common vacuum level puts them."}, "search": ["the learned potential PET-MAD, with D3's dispersion, relaxed 32 placings, and has a work of separation of 0.38 J/m² for this one", "SrF₂ ends, before relaxing and in one cell of its face, in F, Sr at 0.8 Å, F at 1.7 Å", "RbSmSe₂(0001) is made neutral by a partly filled outer plane, and ends, before relaxing and in 2 cells of its face, in Rb, Se₂ at 2.4 Å", "the potential has no spin, and was given Y in place of Sm"], "other_endings": [], "bonding": "shortest distance across 3.11 Å (Rb–F, the film's atom first); contacts within 1.17 times their covalent radii and 0.7 Å of both atoms' shortest: Rb–F 10.4 per nm² at 3.11–3.16 Å, Rb–Sr 10.4 per nm² at 3.80–3.81 Å", "structure": {"cell_A": [[4.083, 0.0, 0.0], [0.0, 7.072, 0.0], [0.0, 0.0, 57.6]], "symbols": "F Sr F F Sr F F Sr F F Sr F F Sr F F Sr F F Sr F F Sr F F Sr F F Sr F F Sr F F Sr F Rb Se Se Sm Sm Se Se Rb Rb Se Se Sm Sm Se Se Rb Rb Se Se Sm Sm Se Se Rb", "substrate_atoms": 36, "positions_from_the_learned_potential_A": [[0.0, 0.0, 6.69], [2.04, 1.18, 7.5], [0.0, 2.36, 8.34], [2.04, 1.18, 9.98], [4.08, 2.36, 10.82], [0.0, 0.0, 11.65], [0.0, 2.36, 13.32], [0.0, 0.0, 14.15], [2.04, 1.18, 14.99], [0.0, 0.0, 16.65], [2.04, 1.18, 17.49], [0.0, 2.36, 18.32], [2.04, 1.18, 19.99], [4.08, 2.35, 20.77], [0.0, 7.06, 21.69], [4.08, 2.33, 23.33], [4.08, 7.05, 24.13], [2.04, 1.26, 25.12], [2.05, 3.54, 6.69], [0.0, 4.71, 7.5], [2.05, 5.89, 8.34], [0.0, 4.72, 9.98], [2.04, 5.89, 10.82], [2.04, 3.54, 11.65], [2.04, 5.89, 13.32], [2.04, 3.54, 14.15], [0.0, 4.71, 14.99], [2.04, 3.54, 16.65], [0.0, 4.71, 17.49], [2.04, 5.89, 18.32], [0.0, 4.71, 19.99], [2.04, 5.9, 20.76], [2.04, 3.54, 21.66], [2.04, 5.93, 23.34], [2.04, 3.56, 24.05], [4.08, 4.64, 25.02], [4.08, 2.37, 50.91], [4.08, 4.74, 48.78], [2.04, 1.16, 48.77], [4.08, 7.06, 47.17], [2.04, 3.56, 47.17], [4.08, 2.36, 45.55], [2.04, 5.9, 45.55], [2.04, 1.18, 43.14], [4.08, 4.72, 43.14], [2.04, 3.54, 40.73], [4.08, 0.0, 40.73], [2.04, 5.9, 39.06], [4.08, 2.36, 39.06], [2.04, 1.18, 37.39], [4.08, 4.72, 37.39], [4.08, 0.0, 34.98], [2.04, 3.54, 34.98], [4.08, 2.37, 32.63], [2.04, 5.9, 32.65], [4.08, 4.74, 31.0], [2.04, 1.17, 30.99], [4.08, 7.06, 29.41], [2.04, 3.57, 29.43], [4.08, 2.4, 27.22]], "relaxed_positions_A": [[0.0, 0.0, 6.69], [2.04, 1.18, 7.5], [0.0, 2.36, 8.34], [2.04, 1.18, 9.98], [4.08, 2.36, 10.82], [0.0, 0.0, 11.65], [0.0, 2.36, 13.32], [0.0, 0.0, 14.15], [2.04, 1.18, 14.99], [0.0, 0.0, 16.65], [2.04, 1.18, 17.49], [0.0, 2.36, 18.32], [2.04, 1.18, 19.99], [4.08, 2.34, 20.82], [-0.0, 7.06, 21.69], [4.08, 2.31, 23.29], [4.08, 7.04, 24.22], [2.04, 1.26, 25.0], [2.05, 3.54, 6.69], [0.0, 4.71, 7.5], [2.05, 5.89, 8.34], [0.0, 4.72, 9.98], [2.04, 5.89, 10.82], [2.04, 3.54, 11.65], [2.04, 5.89, 13.32], [2.04, 3.54, 14.15], [0.0, 4.71, 14.99], [2.04, 3.54, 16.65], [0.0, 4.71, 17.49], [2.04, 5.89, 18.32], [0.0, 4.71, 19.99], [2.04, 5.9, 20.83], [2.04, 3.54, 21.64], [2.04, 5.93, 23.32], [2.04, 3.55, 24.06], [4.08, 4.64, 24.86], [4.08, 2.43, 50.82], [4.08, 4.79, 48.69], [2.04, 1.22, 48.68], [4.08, 7.12, 47.08], [2.04, 3.61, 47.08], [4.08, 2.42, 45.46], [2.04, 5.95, 45.46], [2.04, 1.24, 43.05], [4.08, 4.77, 43.05], [2.04, 3.59, 40.64], [4.08, 0.06, 40.64], [2.04, 5.95, 38.97], [4.08, 2.42, 38.97], [2.04, 1.24, 37.3], [4.08, 4.77, 37.3], [4.08, 0.06, 34.89], [2.04, 3.59, 34.89], [4.08, 2.41, 32.47], [2.04, 5.96, 32.5], [4.08, 4.79, 30.84], [2.04, 1.22, 30.78], [4.08, 7.09, 29.1], [2.04, 3.64, 29.17], [4.08, 2.46, 27.09]], "largest_force_eV_per_A": 0.061}, "notes_on_the_results": {"warnings": ["In the slab of RbSmSe₂, the elements' potentials have shifted from the bulk's by amounts that differ by 0.56 eV, and their mean places its edges.", "Alone, the slab of RbSmSe₂ has states deep in its gap, as a face that isn't fully reconstructed does. Its bare levels, the dipole and the work may therefore be far from a real surface's, and so may the line-up where the crystals hardly bond."]}, "run_times": ["structure search with the learned potential PET-MAD and D3 (60 atoms): 125 s on 16 vCPUs (Intel Xeon).", "r²SCAN+rVV10 potentials and edges of a bulk crystal in our DFT code, 2 runs (3 to 4 atoms): 5 to 8 s each on 16 vCPUs (AMD EPYC, Intel Xeon).", "HSE06 band edges of a bulk crystal in our DFT code (3 atoms): 9 s on 16 vCPUs (Intel Xeon).", "HSE06 band edges of a bulk crystal in our DFT code (4 atoms): 21 s on 16 vCPUs (AMD EPYC).", "r²SCAN+rVV10 relaxation of a slab in our DFT code (60 atoms): 456 s on 16 vCPUs (Intel Xeon).", "r²SCAN+rVV10 single point of a slab in our DFT code, 3 runs (24 to 60 atoms): 28 to 59 s each on 16 vCPUs (AMD EPYC, Intel Xeon).", "r²SCAN+rVV10 relaxation of a slab in our DFT code, 2 runs (24 to 36 atoms): 29 to 134 s each on 16 vCPUs (Intel Xeon)."]}